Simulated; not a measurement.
{"property": "ideal shear strength", "host": "ZrN", "host_structure": "rock-salt", "load": "shear on (1 1 1) along [-1 -1 2]", "series": ["Ideal strengths of rock-salt ZrN", "The ideal strength of rock-salt crystals in shear on (1 1 1) along [-1 -1 2]"], "definition": "The crystal's (1 1 1) planes, whose normal is z, are sheared evenly towards [-1 -1 2], which is x, with its atoms and the other five stresses relaxed. The ideal strength is the first peak of the true stress against the engineering strain, along a path that keeps the cell's periodicity and the symmetry that the load leaves. It is an upper bound for a crystal with no defects, and real ones usually fail far below it.", "method": "r²SCAN, PBEsol and RPBE each relaxed the crystal and followed its own path, in VASP 6.6.1 (a patched build), in a cell of 2 atoms with 5,832 k-points and Methfessel–Paxton smearing of 0.2 eV. All values are from plane waves to 600 eV and the PAW datasets Zr_sv_GW and N_GW_new. Stresses were corrected for the basis's Pulay stress. An optimiser of ours relaxed whatever the load's symmetry leaves free, until what was left should change the stress by about 1% or 0.02 GPa, though a point, even the peak, can be some 6% high where the crystal is about to give way. The highest point was then nudged, within that symmetry, and relaxed again more tightly. A fall of under 2% or 0.12 GPa isn't counted as a peak. The peak is the highest calculated point, so its strain can be off by half a step, and its stress can be about 2% low. The runs had no spin, and at the highest stress a start from parallel moments found no lower state. r²SCAN's path was tested near its highest stress, and further back if it was unstable there. The test took the phonons by finite displacements (Phonopy), at the 16 wavevectors of a supercell of 32 atoms with 192 k-points, and long waves in every direction from the elastic constants under that stress. It misses instabilities at other wavevectors, and any that has healed by that strain. Wavevectors are in the conventional cell's reciprocal vectors. There is no spin–orbit coupling, zero-point motion or temperature.", "known_errors": "On the cases calculated so far, the main method missed its check against published measurements, most of them taken from abstracts or at second hand: a crystal's lowest limit in shear differed from the stress at an indenter's first pop-in by 38% (1.9 GPa) at the median of 22 crystals, and was the higher in 12, and the order was right in 83% of the pairs whose measurements differ by over 30%. In a sample of cases, a finer k-mesh with less smearing moved most peaks by under 1%, but several metals' by up to 7%. Where a curve pauses, the mesh can also decide whether that pause counts as the first peak, and so change the value severalfold. Single points in a second code, our DFT code, on the same structures gave most peak stresses within 2%, and all over 1 GPa within 6%. A metal's first slope is less certain than its peak. ", "peak_stress_GPa": {"r2SCAN": 26.4, "PBEsol": 27.8, "RPBE": 22.7}, "agreement": "The methods span 5.1 GPa, or 20% of their mean size.", "strain_at_the_peak_percent": {"r2SCAN": 22.8, "PBEsol": 24.5, "RPBE": 21.0}, "how_the_path_ends": {"r2SCAN, PBEsol and RPBE": "The stress passes through a smooth peak."}, "earlier_instability": "In r²SCAN the path becomes unstable at about 19.9% strain and 25.7 GPa, which is 97% of its highest stress, by a soft phonon at q = (0.5, 0, 0.5). Beyond that the crystal would leave this path. It may fail there, or turn into a less symmetric form that carries more, which wasn't followed.", "peak_stress_over_modulus_under_this_load_r2SCAN": 0.154, "unstrained_crystal": {"space_group": "Fm-3m (225)", "conventional_cell_to_which_the_indices_refer": {"r2SCAN": {"a_ang": 4.586}, "PBEsol": {"a_ang": 4.553}, "RPBE": {"a_ang": 4.619}}, "modulus_under_this_load_from_the_elastic_constants_r2SCAN_GPa": 172, "the_same_from_a_parabola_through_the_path's_first_three_points_r2SCAN_GPa": 171, "structure_r2SCAN": {"cell_ang": [[0.936, -1.621, 2.648], [0.936, 1.621, 2.648], [-1.872, 0.0, 2.648]], "atoms_ang": ["Zr 0.000 0.000 0.000", "N 0.000 0.000 3.972"]}}, "path_r2SCAN": {"columns": ["strain_percent", "stress_GPa", "energy_meV_per_atom", "volume_change_percent", "strain_along_z_percent", "the_Zr–N_bond_that_stretches_most_ang"], "rows": ["0.0 | 0.0 | 0.0 | 0.0 | 0.0 | 2.293", "1.4 | 2.38 | 1.3 | 0.0 | 0.0 | 2.306", "3.5 | 5.87 | 7.8 | 0.1 | 0.1 | 2.325", "7.0 | 11.7 | 31.1 | 0.3 | 0.4 | 2.358", "10.5 | 17.1 | 69.5 | 0.7 | 1.1 | 2.395", "14.0 | 21.4 | 120.9 | 1.3 | 2.0 | 2.434", "17.5 | 24.6 | 182.1 | 2.0 | 3.1 | 2.475", "21.0 | 26.2 | 248.9 | 2.8 | 4.4 | 2.521", "22.8 | 26.4 | 284.1 | 3.5 | 5.2 | 2.549", "24.5 | 26.3 | 315.5 | 4.1 | 5.9 | 2.576", "26.2 | 25.7 | 347.5 | 4.8 | 6.7 | 2.606", "28.0 | 25.0 | 378.0 | 5.7 | 7.4 | 2.638"]}, "tests_of_stability_r2SCAN": {"columns": ["strain_percent", "lowest_phonon", "stiffness_of_the_softest_long_wave_GPa"], "rows": ["14.0 | 2.32 THz at q = (0.5, 0, 0.5) | 79.5", "17.5 | 1.53 THz at q = (0.5, 0, 0.5) | 57.6", "21.0 | 1.00i THz at q = (0.5, 0, 0.5) | 26.7"]}, "path_PBEsol_strain_percent_and_stress_GPa": "0.0 0.0; 1.4 2.45; 3.5 6.04; 7.0 12.0; 10.5 17.6; 14.0 22.1; 17.5 25.5; 21.0 27.5; 24.5 27.8; 28.0 27.0", "path_RPBE_strain_percent_and_stress_GPa": "0.0 0.0; 1.4 2.15; 3.5 5.31; 7.0 10.6; 10.5 15.4; 14.0 19.2; 17.5 21.8; 21.0 22.7; 24.5 22.4; 28.0 20.9", "at_the_highest_stress_r2SCAN": {"space_group": "C2/m (12)", "stresses_xx_yy_zz_yz_xz_xy_GPa_tension_positive": [0.0, -0.01, 0.0, 0.0, 26.4, 0.0], "bonds_in_the_cell_with_their_lengths_unstrained_and_here_ang": ["2 Zr–N: 2.29 to 2.55", "4 Zr–N: 2.29 to 2.23"], "structure": {"cell_ang": [[1.521, -1.629, 2.785], [1.521, 1.629, 2.785], [-1.228, 0.0, 2.785]], "atoms_ang": ["Zr 0.000 0.000 0.000", "N 0.907 0.000 4.177"]}}, "run_times": ["r²SCAN relaxation of the crystal, in VASP (2 atoms): 193 s on 16 vCPUs (AMD EPYC).", "r²SCAN relaxations along the path, in VASP, 2 runs (2 atoms): 1,080 to 1,303 s each on 16 vCPUs (AMD EPYC, Intel Xeon).", "r²SCAN single point at the peak, and a trial of moments, in VASP (2 atoms): 448 s on 16 vCPUs (AMD EPYC).", "r²SCAN phonons and stiffness of the unstrained crystal, in VASP (32 atoms): 1,596 s on 32 vCPUs (AMD EPYC).", "r²SCAN phonons and stiffness of the strained crystal, in VASP, 3 runs (32 atoms): 3,411 to 5,290 s each on 32 vCPUs (AMD EPYC, Intel Xeon).", "PBEsol relaxation of the crystal, in VASP (2 atoms): 30 s on 16 vCPUs (AMD EPYC).", "PBEsol relaxations along the path, in VASP (2 atoms): 790 s on 16 vCPUs (AMD EPYC).", "RPBE relaxation of the crystal, in VASP (2 atoms): 33 s on 16 vCPUs (AMD EPYC).", "RPBE relaxations along the path, in VASP (2 atoms): 633 s on 16 vCPUs (Intel Xeon)."]}